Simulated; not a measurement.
{"material": "amorphous Al₄₈Ta₂₈Si₂₄ oxide", "family": "silicate, aluminate and oxynitride glasses", "design": {"Al": 48, "Mg": 0, "Sr": 0, "La": 0, "Y": 0, "Sc": 0, "Ta": 28, "Ti": 0, "nitrogen": 0}, "nominal_atomic_percent": {"Al": 16.55, "Ta": 9.65, "Si": 8.28, "O": 65.52}, "method": "One small cell of this glass, which a learned potential quenched from the melt. r²SCAN in the DFT code relaxed the atoms without spin, in a cell whose volume the potential had set, and HSE06 was run on the result. A gap lies between a cell's highest filled and lowest empty levels at Γ, so tail and defect states count. The formation energy is from the elements' crystals and O₂ and N₂ molecules, with no correction. The quench is many orders of magnitude faster than any real melt's, and the glass has no hydrogen or pores, so a deposited film may be denser or lighter. This composition may crystallise or unmix when it is really melted.", "check_against_measurements": "None of these values has been checked against measurements.", "atoms_in_the_cell": {"Al": 13, "O": 51, "Si": 7, "Ta": 7}, "shows_crystalline_order": false, "formation_energy_ev_per_atom": -2.992, "r2scan_gap_ev": 3.364, "hse06_gap_ev": 4.508, "relaxation": {"converged": true, "steps": 8, "energy_change_ev": -0.206, "largest_force_left_ev_per_angstrom": 0.052}, "structure_from_the_learned_potential": {"cubic_cell_side_angstrom": 10.316, "positions_angstrom": {"Al": [[2.676, 9.783, 7.193], [2.541, 2.184, 6.428], [6.124, 3.986, 2.594], [5.291, 5.533, 4.716], [2.732, 5.383, 3.239], [5.593, 1.704, 0.026], [9.624, 7.477, 5.688], [2.561, 6.803, 5.94], [5.277, 6.347, 9.424], [7.889, 5.243, 0.572], [4.21, 9.524, 10.046], [7.551, 3.3, 5.377], [8.76, 5.548, 7.351]], "O": [[3.945, 1.131, 9.835], [8.17, 0.996, 0.313], [6.161, 3.937, 4.459], [6.965, 8.134, 1.865], [1.174, 8.921, 7.437], [7.532, 1.586, 5.718], [2.164, 3.725, 9.045], [9.073, 3.517, 4.595], [6.025, 7.136, 8.112], [9.304, 7.422, 7.519], [8.724, 5.977, 5.558], [6.38, 2.674, 9.16], [4.128, 9.312, 8.203], [9.329, 9.912, 8.627], [6.269, 5.971, 0.483], [5.517, 9.745, 5.116], [3.429, 8.411, 5.961], [7.511, 4.036, 6.999], [2.75, 5.937, 7.423], [8.195, 4.782, 9.147], [3.715, 3.959, 2.933], [4.423, 4.93, 9.07], [3.528, 5.841, 4.765], [8.953, 8.99, 5.094], [9.036, 6.438, 0.935], [6.977, 9.38, 6.971], [1.109, 4.951, 3.559], [2.155, 1.157, 7.897], [0.881, 7.586, 1.868], [0.914, 6.823, 5.395], [5.605, 5.74, 2.961], [7.404, 0.243, 3.257], [0.433, 1.341, 10.05], [5.241, 2.61, 1.574], [5.845, 10.255, 0.44], [8.853, 2.227, 8.451], [2.252, 9.058, 3.434], [0.306, 7.872, 9.706], [3.212, 6.806, 2.177], [4.667, 7.76, 0.048], [3.809, 1.22, 3.258], [7.571, 4.002, 1.712], [5.784, 6.969, 5.549], [2.482, 2.359, 1.254], [10.281, 4.705, 7.113], [9.232, 9.117, 1.228], [1.33, 2.996, 5.521], [3.659, 3.411, 6.96], [4.735, 8.746, 2.908], [2.803, 9.258, 0.824], [3.032, 0.579, 5.752]], "Si": [[2.321, 8.256, 1.995], [3.249, 4.547, 8.053], [3.704, 2.507, 2.272], [7.667, 3.331, 8.489], [9.275, 1.005, 9.431], [9.967, 7.702, 0.861], [10.206, 8.562, 8.329]], "Ta": [[0.203, 4.505, 5.201], [7.459, 10.153, 5.228], [7.541, 9.912, 1.53], [5.431, 8.326, 6.814], [2.17, 1.98, 9.697], [5.311, 7.264, 1.839], [3.78, 9.894, 4.188]]}}, "structure_relaxed_by_dft": {"cubic_cell_side_angstrom": 10.316, "positions_angstrom": {"Al": [[2.696, 9.812, 7.196], [2.51, 2.204, 6.419], [6.17, 4.009, 2.592], [5.262, 5.534, 4.716], [2.69, 5.387, 3.253], [5.554, 1.725, 0.037], [9.625, 7.465, 5.679], [2.538, 6.84, 5.946], [5.241, 6.31, 9.463], [7.883, 5.229, 0.572], [4.203, 9.539, 10.058], [7.551, 3.282, 5.385], [8.843, 5.526, 7.349]], "O": [[3.923, 1.137, 9.848], [8.197, 0.998, 0.307], [6.163, 3.929, 4.459], [6.953, 8.152, 1.732], [1.216, 8.924, 7.448], [7.567, 1.547, 5.717], [2.111, 3.727, 9.004], [9.038, 3.498, 4.551], [5.971, 7.128, 8.155], [9.356, 7.42, 7.522], [8.73, 5.96, 5.569], [6.378, 2.694, 9.197], [4.144, 9.321, 8.212], [9.357, 9.916, 8.617], [6.23, 5.914, 0.516], [5.515, 9.769, 5.114], [3.447, 8.438, 5.953], [7.501, 4.013, 7.003], [2.793, 5.979, 7.427], [8.204, 4.776, 9.142], [3.693, 3.951, 3.008], [4.386, 4.886, 9.113], [3.504, 5.86, 4.769], [8.972, 9.007, 5.112], [9.018, 6.453, 0.901], [7.005, 9.304, 6.937], [1.062, 4.971, 3.526], [2.176, 1.174, 7.914], [0.847, 7.589, 1.909], [0.907, 6.828, 5.39], [5.632, 5.751, 2.964], [7.406, 0.207, 3.243], [0.433, 1.349, 10.036], [5.238, 2.639, 1.599], [5.835, 10.282, 0.46], [8.843, 2.221, 8.435], [2.288, 9.035, 3.435], [0.342, 7.907, 9.731], [3.205, 6.799, 2.165], [4.662, 7.755, 0.069], [3.82, 1.197, 3.236], [7.619, 3.983, 1.717], [5.787, 6.946, 5.576], [2.505, 2.425, 1.245], [0.004, 4.659, 7.069], [9.232, 9.12, 1.249], [1.336, 3.002, 5.462], [3.636, 3.434, 6.951], [4.76, 8.731, 2.94], [2.791, 9.241, 0.829], [3.012, 0.6, 5.732]], "Si": [[2.307, 8.233, 1.993], [3.237, 4.563, 8.043], [3.706, 2.526, 2.295], [7.66, 3.333, 8.495], [9.282, 1.009, 9.411], [9.962, 7.706, 0.86], [10.241, 8.561, 8.329]], "Ta": [[0.171, 4.467, 5.148], [7.463, 10.123, 5.212], [7.557, 9.928, 1.501], [5.431, 8.293, 6.841], [2.15, 2.019, 9.701], [5.31, 7.282, 1.846], [3.776, 9.894, 4.209]]}}, "run_times": ["a learned potential's quench at 7 K/ps in LAMMPS, 4 melts to a run, 4 runs (397 to 403 atoms): 3,357 to 3,594 s each on 4 vCPUs (AMD EPYC).", "a learned potential's quench of 6 small cells in LAMMPS (78 atoms): 270 s on 4 vCPUs (AMD EPYC).", "r²SCAN relaxation, 6 runs (78 to 84 atoms): 20 to 110 s each on 16 vCPUs (AMD EPYC).", "r²SCAN single point, 6 runs (78 to 84 atoms): 7 to 10 s each on 16 vCPUs (AMD EPYC).", "HSE06 single point, 6 runs (78 to 84 atoms): 13 to 26 s each on 16 vCPUs (AMD EPYC)."]}